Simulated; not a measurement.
{"reaction": "Rh(MeCp) + HBr → RhH(MeCp)Br", "what": "Oxidative addition in the gas: the metal inserts into the Br–H bond of HBr.", "abbreviations": {"MeCp": "methylcyclopentadienyl, C6H7"}, "about": "One reaction of two uncharged molecules in the gas. The first is a precursor for atomic layer or chemical vapour deposition, a fragment of one or the product of its earlier exchanges, and the other a co-reactant, etchant, by-product or radical that it may meet. Such reactions run where doses overlap, and are only analogues of those on a surface. The reaction was listed by rule, so the same pair may react faster in another way, and its molecules may never have been made. Each is taken as a monomer, though some, such as BH3 and many of Al's, dimerise. Formulas show which atoms are joined, and no multiple bonds.", "method": {"program": "PySCF 2.15.1, in Gaussian basis sets with density fitting. Elements beyond Kr have scalar-relativistic core potentials, and lighter ones no relativity.", "search": "The learned potential OrbMol-v2 searched each molecule's shapes, conformers and spins. It sought the path from random guesses with the bonds half made, and by drawing the free molecules together, and followed each saddle down on both sides. Isomers of one complex are taken to interconvert freely.", "structures": "The lowest few forms of each molecule and the lowest path's saddles were relaxed in ωB97X-D3(BJ), in def2-TZVP with def2-SVP on C and H. So were that path's intermediates, and the reactants' complex and the deepest one where the potential binds them by over 34 kJ/mol, in one whole spin. That functional also gave the harmonic vibrations (by finite differences), the dipoles, the Mayer bond orders and the Hirshfeld charges, whose free atoms are spherical, spin-restricted Hartree–Fock ones.", "energies": "Single points on those structures in def2-TZVPD, with no counterpoise correction. ωB97M-V is the main method, and each molecule has the spin that is lowest in it. Open shells are unrestricted, and so is a singlet saddle, pair's complex or molecule with a partly filled d shell, where ωB97X-D3(BJ) finds that lower. Those states were tested for stability only in that functional, from which the others start. The d⁰ molecules of Cr, Ru and Os were tested too, unless a doubt says otherwise, but are taken as open shells only where all four functionals prefer that by 8 kJ/mol or more, since exact exchange favours it. Other singlet molecules are restricted and untested. r²SCAN has no exact exchange, and usually puts barriers too low. Spin–orbit coupling is left out, but for the levels of free O, OH and halogen atoms, which are from separate first-order PBE0 runs in our DFT code.", "CCSD(T)": "On restricted Hartree–Fock orbitals with a frozen core, in def2-TZVPP, plus MP2's change on going to def2-QZVPP. It isn't extrapolated to a complete basis. Transition metals' outer s and p shells, and the d shells of Ga to Br and In to I, are correlated in these valence bases with no counterpoise correction, which overbinds their saddles and complexes (by up to 26 kJ/mol, or 39%, in a few tests in MP2).", "thermal_terms": "Ideal gases at 1 bar, of rigid rotors with unscaled harmonic vibrations, each in one conformer. The entropy of modes under about 100 cm⁻¹ is damped by Grimme's formula. All the methods share these terms.", "rates": "Transition-state theory from the free reactants over each saddle, with Eckart's tunnelling. That is in series with their meeting, as hard spheres 5 Å across, and with the products' parting, by detailed balance with such a meeting (or for a single product, with its falling apart at kT/h). They're forward rates, in the limit of high pressure, with any complex in a steady state. An error of 10 kJ/mol changes one eightfold at 300 °C. The shared entropies' error can be tenfold too, and isn't in the spread."}, "known_errors": ["Against measurements on small molecules, ωB97M-V missed three of our five marks. Its reaction enthalpies are off by 7 kJ/mol on average (8%) in 27 cases with no transition metal, which passed, and by 20 (24%) in 14 with one, which missed. Its 16 rates of abstraction are off threefold on average, which passed. Its 12 other rates are off twentyfold, and their changes between like cases by 106%, which missed. The worst are its only two of transition metals: Ti(NMe2)4 with NH3 is ten million times too slow, for no known reason, and Fe(CO)4 with H2, which changes spin, 20,000 times too fast. Its 20 activation energies are off by 7 kJ/mol (42%), which missed. In that order CCSD(T), which lacks that Ti case, is off by 6%, 16%, elevenfold, eightfold and 21%. Four more cases have no calculated rate. Nearly all the rates are of silanes and germanes, and none is of Mo, W, Ru, Rh or Ir, nor of an exchange between centres, a silylation, an addition to an oxo or a transfer of O.", "In 47 random cases with a rate, most of them small, a separate search from other random starts gave one over ten times higher in 1 (2%), by 300,000 times, and over ten times lower in 2.", "DFT refines only the potential's lowest saddle for a stage, unless that fails. "], "molecules": {"Rh(MeCp)": {"spin": "triplet", "other_spins_over_it_kJ_mol": {"singlet, as one determinant that mixes spins (⟨S²⟩ is 1.00 in ωB97M-V), so the pure spin's gap can be twice this": {"ωB97M-V": 26.9, "PW6B95-D3(BJ)": 24.5, "PBE0-D3(BJ)": 25.5, "r²SCAN-D4": 23.5}}, "charges_e": ["Rh +0.23"], "dipole_D": 1.52, "symmetry_number": 1}, "HBr": {"spin": "singlet", "reacting_bonds": ["Br–H 1.42 Å, order 0.99"], "charges_e": ["Br -0.10"], "dipole_D": 0.95, "symmetry_number": 1}, "RhH(MeCp)Br": {"spin": "singlet", "reacting_bonds": ["Rh–Br 2.38 Å, order 0.88", "Rh–H 1.56 Å, order 0.90"], "charges_e": ["Rh +0.28"], "dipole_D": 6.42, "symmetry_number": 1}}, "the_parted_bond_in_the_product": "Br–H 2.76 Å, order 0.03", "reaction_enthalpy_at_298_K_kJ_mol": {"ωB97M-V": -206.8, "PW6B95-D3(BJ)": -215.2, "PBE0-D3(BJ)": -223.4, "r²SCAN-D4": -264.0, "CCSD(T)": -247.0, "range": "57.2 kJ/mol, 25% of their mean size", "signs": "agree"}, "of_which_zero_point_kJ_mol": 11.2, "reaction_entropy_at_298_K_J_mol_K": -153.5, "ωB97M-V_reaction_free_energy_at_1_bar_kJ_mol": {"100 °C": -149.0, "200 °C": -133.0, "300 °C": -116.9, "400 °C": -100.9}, "paths": [{"whole_spin": "singlet", "tries": 80, "path": "The lowest found. A lower one may exist.", "stages": [{"no_barrier": "On the potential the free reactants can fall together into the product with no barrier. ωB97X-D3(BJ) single points at 26 places on that approach, from +47 to -225 kJ/mol over those molecules in their lowest spins, show none over 4 kJ/mol, though one between two of them wouldn't show, and that functional and basis tend to bind more than ωB97M-V does."}]}, {"whole_spin": "triplet", "tries": 80, "path": "The lowest found. A lower one may exist.", "stages": [{"no_barrier": "On the potential the free reactants can fall together into the product with no barrier. ωB97X-D3(BJ) single points at 25 places on that approach, from +2 to -166 kJ/mol over those molecules in their lowest spins, show none over 4 kJ/mol, though one between two of them wouldn't show, and that functional and basis tend to bind more than ωB97M-V does."}], "lowest_complexes_found": [{"what": "the reactants' complex", "enthalpy_over_the_free_reactants_at_298_K_kJ_mol": {"ωB97M-V": -55.2, "PW6B95-D3(BJ)": -57.4, "PBE0-D3(BJ)": -64.2, "r²SCAN-D4": -77.1, "range": "21.9 kJ/mol, 35% of their mean size", "signs": "agree"}, "entropy_at_298_K_J_mol_K": -118.2, "parting": ["Br–H 1.43 Å, order 0.94"], "forming": ["Rh–Br 2.51 Å, order 0.43", "Rh–H 3.24 Å, order 0.00"], "charge_on_the_first_reactants_atoms_e": -0.15, "spin_on_them": 1.93}]}], "rates": {"whole_spin": "singlet", "no_saddle": "The methods enter only by the reaction's free energy, so their agreement says nothing of the rate's error.", "°C": [100, 200, 300, 400], "log10_rate_constant_cm3_per_molecule_and_s": {"hard spheres": [-9.5, -9.5, -9.4, -9.4]}, "ωB97M-V_log10_chance_per_collision": [0.0, 0.0, 0.0, 0.0], "ωB97M-V_limited_at_300_°C_by": "the reactants' meeting, so this is only a ceiling, and the need to line up can make the real rate far lower"}, "doubts": ["A single product has to lose its energy in collisions, so at a reactor's low pressure the rate can be far lower, or the product may fall apart in another way.", "Some of these results are doubtful; see the notes after them."], "notes_on_the_results": {"doubts": ["The rate is the singlet path's, which the reactants in their lowest spins can reach only by a change of spin. That crossing wasn't calculated, and can make it far slower."]}, "run_times": ["search over shapes, conformers and spins, with the learned potential OrbMol-v2, 3 runs (2 to 16 atoms): 14 to 94 s each on 4 vCPUs (AMD EPYC).", "ωB97X-D3(BJ) relaxations and vibrations, and single points in four functionals, in PySCF (14 atoms): 1,414 s on 8 vCPUs (AMD EPYC).", "ωB97X-D3(BJ) relaxations and vibrations, and single points in four functionals, in PySCF (2 atoms): 10 s on 4 vCPUs (AMD EPYC).", "ωB97X-D3(BJ) relaxations and vibrations, and single points in four functionals, in PySCF (16 atoms): 1,855 s on 16 vCPUs (AMD EPYC).", "search for a reaction's path, with the learned potential OrbMol-v2, 2 runs (16 atoms): 274 to 360 s each on 16 vCPUs (AMD EPYC).", "ωB97X-D3(BJ) single points along a path, in PySCF, 2 runs (16 atoms): 1,384 to 1,775 s each on 8 vCPUs (AMD EPYC, Intel Xeon).", "ωB97X-D3(BJ) relaxation of a complex, its vibrations, and single points in four functionals, in PySCF (16 atoms): 2,520 s on 8 vCPUs (Intel Xeon).", "CCSD(T) in a triple-zeta basis, and MP2 in that and a quadruple-zeta one, in PySCF, 2 runs (14 to 16 atoms): 5,262 to 9,643 s each on 32 vCPUs (AMD EPYC, Intel Xeon).", "CCSD(T) in a triple-zeta basis, and MP2 in that and a quadruple-zeta one, in PySCF (2 atoms): 6 s on 4 vCPUs (AMD EPYC)."]}